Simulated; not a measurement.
{"material": "P-3m1 AgScSe₂(10-12) on P2₁/m HfS₃(001)", "family": "junctions of semiconductors and insulators", "design": {"substrate": "HfS3", "film": "AgScSe2", "fit": 1}, "method": "One abrupt interface between two stoichiometric slabs in vacuum, at 0 K, with the film strained to the substrate. Indices are on the axes of each space group's standard setting. Each crystal was relaxed beforehand in r²SCAN+rVV10 in VASP. The learned potential PET-MAD ranked its faces and endings, and with D3 chose the arrangement, and but for magnetic metals and some other magnets set the film's thinning and inner displacements and each slab's far face, which DFT holds as they are. r²SCAN+rVV10 in our DFT code (PAW, 480 eV, dipole correction) relaxed up to 6 Å on each side of the interface, and the same atoms of each slab alone, for up to three pairs of endings. The values are those of the pair with the highest work of separation less the cost of its two cuts, which is the potential's less what the bare slabs gain in DFT. Band edges are those of the unstrained bulk crystals in HSE06, plus any spin–orbit shift from r²SCAN in VASP, lined up by the atoms' potentials in each slab's middle, and followed to the interface along any field there.", "check_against_measurements": {"summary": "The valence offsets were compared with published measurements on 103 pairs, whatever face was measured, and the conduction offsets on 40, many of them derived from measured gaps. They were 0.91 and 0.93 eV off (root mean square). Half of the valence offsets were within 0.38 eV, but 19 missed by over 1 eV, and the worst by 3.9 eV. Sorted afterwards, those with a face that is said to be made neutral by a partly filled plane, or with a warning of a field, did no better than predicting no change, and those with a gap of over 6 eV were about 1.2 eV off. The work and the dipole are unchecked. About a fifth of the library was added after this comparison: most of its magnets, ordered alloys and semimetals, every crystal of over 24 atoms, and those with Pr, Nd or a noble gas.", "properties": {"valence offset": {"bar": "missed, with a mean error in a change of 0.92 eV, against a bar of 0.35 and 1.76 for predicting no change", "least_change_taken_as_resolved": "0.95 eV"}, "conduction offset": {"bar": "missed, with a mean error in a change of 0.70 eV, against a bar of 0.35 and 1.42 for predicting no change", "least_change_taken_as_resolved": "0.95 eV"}}}, "warnings": ["Nothing tests how far the two crystals would react in time, or whether this interface could be grown. Other faces, endings or oxygen contents can give very different values."], "caution": "Some of these results are doubtful; see the notes after them.", "substrate": {"formula": "HfS3", "space_group": "P2_1/m", "lattice_lengths_A": [5.096, 3.591, 8.996], "face": "(001)", "cells_in_the_ending": 1, "outer_planes_before_relaxing": "S₂, Hf at 1.6 Å, S at 2.5 Å", "on_the_relaxed_bare_face": "each element's outermost atom lies at a depth of 0.0 Å for S and 1.6 Å for Hf", "hse06_gap_eV": 1.94, "r2scan_rvv10_gap_without_spin_orbit_coupling_eV": 1.41, "spin_orbit_coupling_included": true, "bare_ionisation_energy_eV": 6.54, "bare_electron_affinity_eV": 4.61}, "film": {"formula": "AgScSe2", "space_group": "P-3m1", "lattice_lengths_A": [3.885, 3.885, 6.591], "face": "(10-12)", "cells_in_the_ending": 1, "outer_planes_before_relaxing": "Se, AgSc at 0.3 Å, Se at 0.6 Å, Se at 2.4 Å", "on_the_relaxed_bare_face": "each element's outermost atom lies at a depth of 0.0 Å for Se, 0.5 Å for Sc and 1.0 Å for Ag", "note": "The lattice lengths are the unstrained crystal's, and the bare levels the strained film's.", "hse06_gap_eV": 1.35, "r2scan_rvv10_gap_without_spin_orbit_coupling_eV": 0.91, "spin_orbit_coupling_included": true, "bare_ionisation_energy_eV": 5.54, "bare_electron_affinity_eV": 4.19}, "fit": "3 cells of AgScSe₂(10-12) on 6 of HfS₃(001), with [4-2-2-3] along [100], in 109.8 Å² and 264 atoms; the film is strained by +3.1% and −3.0% in the plane and +0.5% along its normal", "values": {"valence_offset_eV": 1.76, "conduction_offset_eV": 1.17, "work_of_separation_J_per_m2": 0.27, "shortest_distance_across_A": 2.92, "interface_dipole_eV": 0.75, "alignment": "staggered (type II), with the lower conduction edge in HfS₃ and the higher valence edge in AgScSe₂"}, "standard_errors": {"valence_offset_eV": 0.2, "conduction_offset_eV": 0.2, "interface_dipole_eV": 0.2}, "definitions": {"valence_offset_eV": "The film's valence edge less the substrate's.", "conduction_offset_eV": "The film's conduction edge less the substrate's.", "work_of_separation_J_per_m2": "The energy to part the interface into two relaxed slabs, with the film still strained.", "shortest_distance_across_A": "The shortest distance between an atom of the substrate and one of the film.", "interface_dipole_eV": "How far joining raises the film's levels against the substrate's, from where a common vacuum level puts them.", "standard_errors": "Rough allowances for tied endings, a field in a slab, charge in r²SCAN's bands or a semimetal's gap on the k-mesh. They aren't statistical, and leave out the method's own error."}, "search": ["the learned potential PET-MAD, with D3's dispersion, relaxed 32 placings, and has a work of separation of 0.42 J/m² for this one", "HfS₃ ends, before relaxing and in one cell of its face, in S₂, Hf at 1.6 Å, S at 2.5 Å", "AgScSe₂ ends, before relaxing and in one cell of its face, in Se, AgSc at 0.3 Å, Se at 0.6 Å, Se at 2.4 Å"], "other_endings": [], "bonding": "shortest distance across 2.92 Å (Ag–S, the film's atom first); contacts within 1.17 times their covalent radii and 0.7 Å of both atoms' shortest: Ag–S 0.9 per nm² at 2.92 Å, Sc–S 1.8 per nm² at 3.03–3.04 Å", "structure": {"cell_A": [[0.0, 10.191, 0.0], [-10.773, -5.096, 0.0], [0.0, 0.0, 61.44]], "symbols": "S S Hf S S Hf S S S S Hf S S Hf S S S S Hf S S Hf S S S S Hf S S Hf S S S S Hf S S Hf S S S S Hf S S Hf S S S S Hf S S Hf S S S S Hf S S Hf S S S S Hf S S Hf S S S S Hf S S Hf S S S S Hf S S Hf S S S S Hf S S Hf S S S S Hf S S Hf S S S S Hf S S Hf S S S S Hf S S Hf S S S S Hf S S Hf S S S S Hf S S Hf S S S S Hf S S Hf S S Se Ag Sc Se Se Ag Sc Se Se Ag Sc Se Se Ag Sc Se Se Ag Sc Se Se Ag Sc Se Se Ag Sc Se Se Ag Sc Se Se Ag Sc Se Se Ag Sc Se Se Ag Sc Se Se Ag Sc Se Se Ag Sc Se Se Ag Sc Se Se Ag Sc Se Se Ag Sc Se Se Ag Sc Se Se Ag Sc Se Se Ag Sc Se Se Ag Sc Se Se Ag Sc Se Se Ag Sc Se Se Ag Sc Se Se Ag Sc Se Se Ag Sc Se Se Ag Sc Se Se Ag Sc Se Se Ag Sc Se Se Ag Sc Se Se Ag Sc Se", "substrate_atoms": 144, "positions_from_the_learned_potential_A": [[-6.28, 4.94, 6.56], [-6.29, 1.92, 6.57], [-4.49, 0.88, 8.12], [-4.49, 3.43, 9.02], [-6.29, 0.87, 9.97], [-6.28, 3.42, 10.86], [-4.49, 2.38, 12.41], [-4.49, 4.45, 12.42], [-6.28, 1.02, 15.47], [-6.28, 3.1, 15.48], [-4.49, 2.05, 17.03], [-4.49, 4.6, 17.93], [-6.28, 2.05, 18.88], [-6.28, 4.6, 19.78], [-4.49, 3.56, 21.33], [-4.49, 0.54, 21.34], [-6.28, 2.2, 24.39], [-6.28, 4.28, 24.4], [-4.49, 3.23, 25.95], [-4.48, 0.67, 26.87], [-6.28, 3.22, 27.8], [-6.27, 0.68, 28.7], [-4.49, 4.87, 30.42], [-4.44, 1.82, 30.12], [-6.28, -0.16, 6.56], [-6.29, 7.01, 6.57], [-4.49, 5.97, 8.12], [-4.49, -1.67, 9.02], [-6.29, 5.97, 9.97], [-6.28, -1.67, 10.86], [-4.49, 7.48, 12.41], [-4.49, -0.64, 12.42], [-6.28, 6.12, 15.47], [-6.28, -2.0, 15.48], [-4.49, 7.15, 17.03], [-4.49, -0.49, 17.93], [-6.28, 7.15, 18.88], [-6.28, -0.49, 19.78], [-4.49, -1.54, 21.33], [-4.49, 5.63, 21.34], [-6.28, -2.89, 24.39], [-6.28, -0.82, 24.4], [-4.49, -1.86, 25.95], [-4.5, 5.76, 26.84], [-6.28, -1.86, 27.81], [-6.29, 5.77, 28.68], [-4.46, -0.23, 30.45], [-4.53, 6.92, 30.08], [-2.69, 4.94, 6.56], [-2.7, 1.92, 6.57], [-0.9, 0.88, 8.12], [-0.9, 3.43, 9.02], [-2.69, 0.87, 9.97], [-2.69, 3.42, 10.86], [-0.9, 2.38, 12.41], [-0.9, 4.45, 12.42], [-2.69, 1.02, 15.47], [-2.69, 3.1, 15.48], [-0.9, 2.05, 17.03], [-0.9, 4.6, 17.93], [-2.69, 2.05, 18.88], [-2.69, 4.6, 19.78], [-0.9, 3.56, 21.33], [-0.9, 0.54, 21.34], [-2.69, 2.2, 24.39], [-2.69, 4.28, 24.4], [-0.9, 3.23, 25.95], [-0.88, 0.68, 26.86], [-2.69, 3.23, 27.8], [-2.66, 0.68, 28.7], [-0.93, 4.76, 30.19], [-0.88, 1.72, 30.27], [-2.69, -0.16, 6.56], [-2.7, 7.01, 6.57], [-0.9, 5.97, 8.12], [-0.9, 8.52, 9.02], [-2.69, 5.97, 9.97], [-2.69, 8.52, 10.86], [-0.9, 7.48, 12.41], [-0.9, 9.55, 12.42], [-2.69, 6.12, 15.47], [-2.69, 8.19, 15.48], [-0.9, 7.15, 17.03], [-0.9, 9.7, 17.93], [-2.69, 7.15, 18.88], [-2.69, -0.49, 19.78], [-0.9, 8.65, 21.33], [-0.9, 5.63, 21.34], [-2.69, 7.3, 24.39], [-2.69, -0.82, 24.4], [-0.9, 8.33, 25.95], [-0.9, 5.78, 26.84], [-2.69, 8.34, 27.8], [-2.72, 5.79, 28.67], [-0.85, -0.35, 30.27], [-0.93, 6.83, 30.21], [-9.87, -0.16, 6.56], [-9.88, -3.18, 6.57], [-8.08, 5.97, 8.12], [-8.08, -1.67, 9.02], [-9.88, -4.22, 9.97], [-9.87, -1.67, 10.86], [-8.08, -2.72, 12.41], [-8.08, -0.64, 12.42], [-9.87, -4.07, 15.47], [-9.87, -2.0, 15.48], [-8.08, -3.04, 17.03], [-8.08, -0.49, 17.93], [-9.87, -3.04, 18.88], [-9.87, -0.49, 19.78], [-8.08, -1.54, 21.33], [-8.08, 5.63, 21.34], [-9.87, -2.89, 24.39], [-9.87, -0.82, 24.4], [-8.08, -1.86, 25.95], [-8.08, 5.8, 26.85], [-9.87, -1.86, 27.8], [-9.86, -4.42, 28.7], [-8.13, -0.46, 30.07], [-8.07, -3.52, 30.43], [-9.87, 4.94, 6.56], [-9.88, 1.92, 6.57], [-8.08, 0.88, 8.12], [-8.08, 3.43, 9.02], [-9.88, 0.87, 9.97], [-9.87, 3.42, 10.86], [-8.08, 2.38, 12.41], [-8.08, 4.45, 12.42], [-9.87, 1.02, 15.47], [-9.87, 3.1, 15.48], [-8.08, 2.05, 17.03], [-8.08, 4.6, 17.93], [-9.87, 2.05, 18.88], [-9.87, 4.6, 19.78], [-8.08, 3.56, 21.33], [-8.08, 0.54, 21.34], [-9.87, 2.2, 24.39], [-9.87, 4.28, 24.4], [-8.08, 3.23, 25.95], [-8.07, 0.71, 26.86], [-9.87, 3.23, 27.8], [-9.9, 0.7, 28.67], [-8.06, 4.61, 30.1], [-8.03, 1.59, 30.46], [-1.2, 7.44, 54.88], [-0.03, 10.1, 54.3], [-0.17, 4.95, 54.43], [-2.74, 4.1, 54.53], [-9.24, 3.61, 52.48], [-8.18, 6.17, 52.38], [-1.03, 7.88, 52.25], [-10.76, 0.24, 51.87], [-10.09, -3.56, 50.15], [-1.86, 5.8, 49.85], [-9.05, 4.1, 49.84], [-0.82, 8.35, 49.54], [-3.79, 6.26, 47.78], [-9.93, 2.02, 47.48], [-9.93, -3.08, 47.48], [-8.88, 4.58, 47.17], [-1.08, 7.57, 45.42], [-0.03, 10.13, 45.11], [-0.03, 5.04, 45.11], [-2.58, 4.2, 44.81], [-1.96, 0.4, 43.05], [-8.09, 6.35, 42.75], [-0.91, 8.05, 42.75], [-10.64, 0.42, 42.44], [-10.02, -3.38, 40.68], [-1.79, 5.97, 40.38], [-8.97, 4.27, 40.38], [-0.74, 8.53, 40.08], [-3.71, 6.43, 38.32], [-9.85, 2.19, 38.01], [-9.85, -2.9, 38.01], [-8.8, 4.76, 37.72], [-0.96, 7.74, 35.98], [-10.59, 5.18, 35.5], [-10.69, 0.12, 35.67], [-2.49, 4.38, 35.36], [-1.82, 0.57, 33.56], [-0.85, 3.06, 33.37], [-0.76, 8.2, 33.38], [-10.48, 0.58, 33.12], [-4.79, -1.05, 54.88], [-3.62, 1.61, 54.3], [-3.76, 6.65, 54.43], [-6.33, 5.8, 54.53], [-2.06, 0.22, 52.48], [-1.0, 2.77, 52.38], [-4.62, -0.62, 52.25], [-3.58, 7.04, 51.87], [-2.91, 3.24, 50.15], [-5.46, 7.49, 49.85], [-1.86, 0.7, 49.84], [-4.41, -0.14, 49.54], [-7.38, -2.24, 47.78], [-2.74, 8.81, 47.48], [-2.74, 3.72, 47.48], [-1.7, 1.18, 47.17], [-4.67, -0.92, 45.42], [-3.62, 1.64, 45.11], [-3.62, 6.73, 45.11], [-6.17, 5.89, 44.81], [-5.55, 2.1, 43.05], [-0.91, 2.96, 42.75], [-4.5, -0.44, 42.75], [-3.46, 7.21, 42.44], [-2.84, 3.42, 40.68], [-5.38, -2.52, 40.38], [-1.79, 0.88, 40.38], [-4.33, 0.04, 40.08], [-7.31, -2.06, 38.32], [-2.67, -1.2, 38.01], [-2.67, 3.89, 38.01], [-1.62, 1.37, 37.73], [-4.56, -0.76, 35.99], [-3.5, 1.81, 35.53], [-3.53, 6.91, 35.63], [-6.08, 6.07, 35.34], [-5.4, 2.29, 33.48], [-4.38, 4.79, 33.2], [-4.36, -0.28, 33.36], [-3.29, 7.43, 33.06], [-8.38, 0.65, 54.88], [-7.21, 3.3, 54.3], [-7.35, -1.84, 54.43], [-9.92, -2.69, 54.53], [-5.65, 1.91, 52.48], [-4.59, 4.47, 52.38], [-8.21, 1.08, 52.25], [-7.17, -1.46, 51.87], [-6.5, 4.94, 50.15], [-9.05, -1.0, 49.85], [-5.46, 2.4, 49.84], [-8.0, 1.56, 49.54], [-0.2, 4.56, 47.78], [-6.33, 0.32, 47.48], [-6.33, 5.42, 47.48], [-5.29, 2.88, 47.17], [-8.26, 0.78, 45.42], [-7.21, 3.34, 45.11], [-7.21, -1.76, 45.11], [-9.76, -2.6, 44.81], [-9.14, 3.8, 43.05], [-4.5, 4.65, 42.75], [-8.09, 1.26, 42.75], [-7.05, -1.28, 42.44], [-6.43, 5.11, 40.68], [-8.97, -0.82, 40.38], [-5.38, 2.58, 40.38], [-7.93, 1.74, 40.08], [-0.12, 4.73, 38.32], [-6.26, 0.5, 38.01], [-6.26, 5.59, 38.01], [-5.21, 3.06, 37.73], [-8.14, 0.97, 35.99], [-7.03, 3.51, 35.48], [-7.1, -1.58, 35.64], [-9.65, -2.43, 35.37], [-9.0, 3.98, 33.43], [-8.07, -3.64, 33.23], [-7.94, 1.44, 33.35], [-6.9, -1.08, 33.08]], "relaxed_positions_A": [[-6.28, 4.94, 6.56], [-6.29, 1.92, 6.57], [-4.49, 0.88, 8.12], [-4.49, 3.43, 9.02], [-6.29, 0.87, 9.97], [-6.28, 3.42, 10.86], [-4.49, 2.38, 12.41], [-4.49, 4.45, 12.42], [-6.28, 1.02, 15.47], [-6.28, 3.1, 15.48], [-4.49, 2.05, 17.03], [-4.49, 4.6, 17.93], [-6.28, 2.05, 18.88], [-6.28, 4.6, 19.78], [-4.49, 3.56, 21.33], [-4.49, 0.54, 21.34], [-6.28, 2.2, 24.39], [-6.28, 4.28, 24.4], [-4.49, 3.23, 25.95], [-4.49, 0.67, 26.86], [-6.28, 3.22, 27.81], [-6.28, 0.68, 28.72], [-4.49, 4.87, 30.41], [-4.47, 1.83, 30.13], [-6.28, -0.16, 6.56], [-6.29, 7.01, 6.57], [-4.49, 5.97, 8.12], [-4.49, -1.67, 9.02], [-6.29, 5.97, 9.97], [-6.28, -1.67, 10.86], [-4.49, 7.48, 12.41], [-4.49, -0.64, 12.42], [-6.28, 6.12, 15.47], [-6.28, -2.0, 15.48], [-4.49, 7.15, 17.03], [-4.49, -0.49, 17.93], [-6.28, 7.15, 18.88], [-6.28, -0.49, 19.78], [-4.49, -1.54, 21.33], [-4.49, 5.63, 21.34], [-6.28, -2.89, 24.39], [-6.28, -0.82, 24.4], [-4.49, -1.86, 25.95], [-4.5, 5.77, 26.84], [-6.29, -1.86, 27.8], [-6.3, 5.77, 28.71], [-4.48, -0.23, 30.44], [-4.52, 6.93, 30.1], [-2.69, 4.94, 6.56], [-2.7, 1.92, 6.57], [-0.9, 0.88, 8.12], [-0.9, 3.43, 9.02], [-2.69, 0.87, 9.97], [-2.69, 3.42, 10.86], [-0.9, 2.38, 12.41], [-0.9, 4.45, 12.42], [-2.69, 1.02, 15.47], [-2.69, 3.1, 15.48], [-0.9, 2.05, 17.03], [-0.9, 4.6, 17.93], [-2.69, 2.05, 18.88], [-2.69, 4.6, 19.78], [-0.9, 3.56, 21.33], [-0.9, 0.54, 21.34], [-2.69, 2.2, 24.39], [-2.69, 4.28, 24.4], [-0.9, 3.23, 25.95], [-0.89, 0.69, 26.85], [-2.69, 3.24, 27.8], [-2.67, 0.69, 28.71], [-0.92, 4.75, 30.22], [-0.89, 1.72, 30.27], [-2.69, -0.16, 6.56], [-2.7, 7.01, 6.57], [-0.9, 5.97, 8.12], [-0.9, 8.52, 9.02], [-2.69, 5.97, 9.97], [-2.69, 8.52, 10.86], [-0.9, 7.48, 12.41], [-0.9, 9.55, 12.42], [-2.69, 6.12, 15.47], [-2.69, 8.19, 15.48], [-0.9, 7.15, 17.03], [-0.9, 9.7, 17.93], [-2.69, 7.15, 18.88], [-2.69, -0.49, 19.78], [-0.9, 8.65, 21.33], [-0.9, 5.63, 21.34], [-2.69, 7.3, 24.39], [-2.69, -0.82, 24.4], [-0.9, 8.33, 25.95], [-0.91, 5.78, 26.83], [-2.69, 8.34, 27.8], [-2.72, 5.79, 28.69], [-0.87, -0.36, 30.27], [-0.92, 6.83, 30.22], [-9.87, -0.16, 6.56], [-9.88, -3.18, 6.57], [-8.08, 5.97, 8.12], [-8.08, -1.67, 9.02], [-9.88, -4.22, 9.97], [-9.87, -1.67, 10.86], [-8.08, -2.72, 12.41], [-8.08, -0.64, 12.42], [-9.87, -4.07, 15.47], [-9.87, -2.0, 15.48], [-8.08, -3.04, 17.03], [-8.08, -0.49, 17.93], [-9.87, -3.04, 18.88], [-9.87, -0.49, 19.78], [-8.08, -1.54, 21.33], [-8.08, 5.63, 21.34], [-9.87, -2.89, 24.39], [-9.87, -0.82, 24.4], [-8.08, -1.86, 25.95], [-8.08, 5.79, 26.85], [-9.88, -1.87, 27.8], [-9.87, -4.42, 28.71], [-8.12, -0.47, 30.08], [-8.08, -3.51, 30.42], [-9.87, 4.94, 6.56], [-9.88, 1.92, 6.57], [-8.08, 0.88, 8.12], [-8.08, 3.43, 9.02], [-9.88, 0.87, 9.97], [-9.87, 3.42, 10.86], [-8.08, 2.38, 12.41], [-8.08, 4.45, 12.42], [-9.87, 1.02, 15.47], [-9.87, 3.1, 15.48], [-8.08, 2.05, 17.03], [-8.08, 4.6, 17.93], [-9.87, 2.05, 18.88], [-9.87, 4.6, 19.78], [-8.08, 3.56, 21.33], [-8.08, 0.54, 21.34], [-9.87, 2.2, 24.39], [-9.87, 4.28, 24.4], [-8.08, 3.23, 25.95], [-8.07, 0.7, 26.86], [-9.87, 3.23, 27.8], [-9.9, 0.69, 28.69], [-8.08, 4.62, 30.13], [-8.04, 1.57, 30.46], [-1.18, 7.45, 54.94], [-0.01, 10.11, 54.36], [-0.15, 4.96, 54.5], [-2.71, 4.11, 54.6], [-9.22, 3.62, 52.55], [-8.16, 6.18, 52.44], [-1.01, 7.88, 52.31], [-10.74, 0.25, 51.93], [-10.07, -3.55, 50.21], [-1.84, 5.8, 49.91], [-9.03, 4.11, 49.91], [-0.8, 8.36, 49.6], [-3.77, 6.26, 47.85], [-9.9, 2.03, 47.54], [-9.91, -3.07, 47.54], [-8.86, 4.58, 47.24], [-1.06, 7.58, 45.48], [-0.01, 10.14, 45.18], [-0.01, 5.04, 45.17], [-2.56, 4.2, 44.87], [-1.94, 0.41, 43.11], [-8.07, 6.36, 42.81], [-0.89, 8.06, 42.81], [-10.62, 0.43, 42.5], [-10.0, -3.37, 40.75], [-1.77, 5.98, 40.44], [-8.95, 4.28, 40.44], [-0.72, 8.54, 40.14], [-3.69, 6.44, 38.38], [-9.83, 2.2, 38.08], [-9.83, -2.89, 38.07], [-8.78, 4.77, 37.77], [-0.94, 7.77, 36.08], [-10.56, 5.19, 35.56], [-10.67, 0.12, 35.74], [-2.48, 4.4, 35.41], [-1.8, 0.56, 33.56], [-0.87, 3.06, 33.51], [-0.75, 8.19, 33.51], [-10.46, 0.59, 33.17], [-4.77, -1.04, 54.94], [-3.6, 1.61, 54.36], [-3.74, 6.66, 54.5], [-6.31, 5.81, 54.6], [-2.04, 0.22, 52.55], [-0.98, 2.78, 52.44], [-4.6, -0.61, 52.31], [-3.56, 7.04, 51.93], [-2.89, 3.25, 50.21], [-5.43, 7.5, 49.91], [-1.84, 0.71, 49.91], [-4.39, -0.13, 49.6], [-7.36, -2.23, 47.85], [-2.72, 8.82, 47.54], [-2.72, 3.73, 47.54], [-1.68, 1.19, 47.24], [-4.65, -0.91, 45.48], [-3.6, 1.65, 45.18], [-3.6, 6.74, 45.17], [-6.15, 5.9, 44.87], [-5.53, 2.1, 43.11], [-0.89, 2.96, 42.81], [-4.48, -0.43, 42.81], [-3.43, 7.22, 42.5], [-2.82, 3.42, 40.75], [-5.36, -2.51, 40.44], [-1.77, 0.88, 40.44], [-4.31, 0.04, 40.14], [-7.28, -2.05, 38.38], [-2.65, -1.2, 38.08], [-2.65, 3.9, 38.07], [-1.61, 1.38, 37.77], [-4.53, -0.73, 36.07], [-3.48, 1.83, 35.57], [-3.51, 6.91, 35.72], [-6.06, 6.09, 35.39], [-5.38, 2.27, 33.49], [-4.4, 4.79, 33.32], [-4.35, -0.3, 33.48], [-3.28, 7.41, 33.11], [-8.36, 0.65, 54.94], [-7.19, 3.31, 54.36], [-7.33, -1.83, 54.5], [-9.9, -2.68, 54.6], [-5.63, 1.92, 52.55], [-4.57, 4.48, 52.44], [-8.19, 1.09, 52.31], [-7.15, -1.45, 51.93], [-6.48, 4.95, 50.21], [-9.03, -0.99, 49.91], [-5.44, 2.41, 49.91], [-7.98, 1.57, 49.6], [-0.18, 4.56, 47.85], [-6.31, 0.33, 47.54], [-6.31, 5.42, 47.54], [-5.27, 2.88, 47.24], [-8.24, 0.79, 45.48], [-7.19, 3.34, 45.18], [-7.19, -1.75, 45.17], [-9.74, -2.59, 44.87], [-9.12, 3.8, 43.11], [-4.48, 4.66, 42.81], [-8.07, 1.27, 42.81], [-7.03, -1.27, 42.5], [-6.41, 5.12, 40.75], [-8.95, -0.81, 40.44], [-5.36, 2.58, 40.44], [-7.9, 1.74, 40.14], [-0.1, 4.74, 38.38], [-6.24, 0.5, 38.08], [-6.24, 5.6, 38.07], [-5.2, 3.08, 37.77], [-8.11, 0.99, 36.07], [-7.01, 3.52, 35.53], [-7.08, -1.57, 35.72], [-9.64, -2.4, 35.42], [-8.98, 3.98, 33.46], [-8.07, -3.66, 33.37], [-7.93, 1.42, 33.48], [-6.9, -1.08, 33.12]], "largest_force_eV_per_A": 0.021}, "notes_on_the_results": {"warnings": ["In r²SCAN's narrower gaps the two crystals' bands overlap, so charge that passes between them may make the offsets too small.", "Alone, the slab of AgScSe₂ has rearranged, moving an atom of Ag by 1.9 Å. Its bare levels are that slab's, and the work is measured against it."]}, "run_times": ["structure search with the learned potential PET-MAD and D3 (264 atoms): 458 s on 16 vCPUs (AMD EPYC).", "r²SCAN+rVV10 potentials and edges of a bulk crystal in our DFT code, 2 runs (4 to 8 atoms): 3 to 7 s each on 16 vCPUs (AMD EPYC, Intel Xeon).", "HSE06 band edges of a bulk crystal in our DFT code, 2 runs (4 to 8 atoms): 13 to 14 s each on 16 vCPUs (AMD EPYC, Intel Xeon).", "r²SCAN+rVV10 relaxation of a slab in our DFT code, 3 runs (120 to 264 atoms): 201 to 2,303 s each on 16 vCPUs (Intel Xeon).", "r²SCAN+rVV10 single point of a slab in our DFT code, 3 runs (120 to 264 atoms): 93 to 633 s each on 16 vCPUs (Intel Xeon)."]}